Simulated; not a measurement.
{"property": "nucleation of a metal on a surface: a small cluster, flat against heaped", "metal": "Ag", "atoms": 5, "substrate": "monolayer MoS₂", "series": ["Ag clusters on monolayer MoS₂, by the number of atoms", "Clusters of 5 atoms on monolayer MoS₂, by the metal", "Clusters of 5 Ag atoms, by the substrate"], "slab": "It's one free-standing layer. Its cell has 48 atoms.", "method": "Plane-wave PAW DFT, with a dipole correction, a 2×2 k-mesh and 0.03 eV of Gaussian smearing, from which the energies are extrapolated to none. r²SCAN+rVV10 (cutoff 450 eV) chose the structures. PBEsol (420 eV) and rev-vdW-DF2 (420 eV) relaxed those again wherever they give a value, with no wider search. Each of these has its own lattice constant. In the DFT code each final energy had a search for lower electronic states with collinear spins, which doesn't try every magnetic order. There is no spin–orbit, zero-point or thermal term, and no vibrations were calculated. The free atom is in each method's lowest state, which needn't be the real atom's.", "search": "The learned potentials PET-MAD-S v1.6.0 and PET-OMat-S v1.0.0 (with D3) and a third one relaxed 470 random, grown and altered starts, and any that split or came within 4.3 Å of its periodic image was dropped. r²SCAN+rVV10 at 450 eV on a 1×1 k-mesh shifted off Γ began to relax 15 of their low structures, and went on with 6, of which 4 had the full settings. A potential also chose some of the relaxations' steps, but every structure here ends on DFT's own forces (at most 0.06 eV/Å, or 0.08 in the other relaxed methods).", "definitions": "A cluster is heaped if an atom sits on top of others, or stands over 1.2 Å above one and clearly further from the slab, so an upright one counts. Any other is called flat, and can be tilted, puckered or even three-dimensional. Either may be a saddle. One under which a bond of the slab has parted counts apart, as reacted. Reactions, alloying and defects weren't searched for. But for their difference, the energies are of the lower of flat and heaped, and a positive binding is a gain.", "known_errors": "This method missed our own marks against measurements. In r²SCAN+rVV10, dimers' binding on metals had a median error of 47% (0.09 eV; always guessing the measured median gives 34%), too strong in 6 of 14, with the right sign in 10 of 11 changes over 0.1 eV. Lone atoms' binding, nearly all on metals, had a median error of 26% (0.53 eV; always guessing the measured median gives 15%), too strong in 21 of 26, with the right sign in 48 of 62 changes over 0.1 eV. Whether the flat cluster of six is the lower gave the observed wetting in 50 of 59 pairs, and wrongly said 'wets' in 9 and 'does not wet' in 0, while guessing that metals alone are wetted gets 50. No nitride, silica or passivated face was among these. A search of twice the effort from another seed, on 25 random pairs of this sort, ended over 0.1 eV lower for 8 of 129 structures and as much higher for 1 (by at most 1.2 eV, or 11% of that one's binding against free atoms). It found 6 forms that the first hadn't, and missed 3. With a denser mesh (and a metal one layer thicker) or a wider sheet, the binding per atom of 12 clusters of four against free atoms moved by at most 0.09 eV (2%). Heaped less flat moved by at most 0.11 eV (10% of its mean size), but for one case whose new search missed the lowest heap, by 2.0 eV.", "doubts": ["Some of these results are doubtful; see the notes after them."], "note": "Its flat form's atoms differ in height by 1.1 Å, so that form isn't a level layer.", "energies_eV": {"heaped less flat, for the whole cluster (positive if flat is lower)": {"r²SCAN+rVV10": -0.03, "PBEsol": -0.04, "rev-vdW-DF2": -0.03}, "binding per atom, against lone adatoms": {"r²SCAN+rVV10": 0.95, "PBEsol": 0.95, "rev-vdW-DF2": 0.89}, "binding of the last atom, against a lone adatom": {"r²SCAN+rVV10": 1.29, "PBEsol": 1.27, "rev-vdW-DF2": 1.17}, "energy per atom over the bulk metal": {"r²SCAN+rVV10": 1.36, "PBEsol": 1.31, "rev-vdW-DF2": 1.17}, "binding per atom, against free atoms": {"r²SCAN+rVV10": 1.81, "PBEsol": 1.78, "rev-vdW-DF2": 1.6}, "binding against two clusters, of 3 and 2 atoms": {"r²SCAN+rVV10": 1.55, "PBEsol": 1.49, "rev-vdW-DF2": 1.34}}, "agreement_on_the_sign": {"heaped less flat, for the whole cluster (positive if flat is lower)": "too close to tell, as a value is within 0.05 eV of zero", "binding per atom, against lone adatoms": "all 3 methods agree"}, "structures_in_r²SCAN+rVV10": {"surface_cell_ang": [[12.69, 0.0], [6.34, 10.99]], "flat": {"shape": "three-dimensional", "raised_atoms": 0, "distances_between_neighbours_ang": [2.68, 2.68, 2.69, 2.69, 2.71, 2.72, 2.77], "each_atom's_nearest_in_the_slab_ang": ["S 3.53", "S 2.63", "S 2.57", "S 2.58", "S 2.66"], "heights_over_the_clean_slab's_highest_atom_but_H_ang": [3.52, 2.4, 2.38, 2.37, 2.37], "largest_move_of_a_slab_atom_but_H_ang": 0.03, "bader_charge_e": 0.55, "atoms'_Hirshfeld_moments_muB": [0.1, 0.1, 0.1, 0.1, 0.1], "moment_of_the_cell_muB": 1.0, "highest_filled_and_lowest_empty_level_on_the_mesh_from_the_vacuum_eV": [-4.25, -4.14], "binding_within_the_cluster_lifted_off_and_frozen_eV": 6.76, "binding_of_that_frozen_cluster_to_the_slab_eV": 2.26, "distance_to_its_periodic_image_ang": 7.9, "atoms_from_its_middle_ang": ["Ag 0.54 0.32 0.91", "Ag -0.30 2.61 -0.21", "Ag -1.92 0.46 -0.23", "Ag -0.49 -1.91 -0.24", "Ag 2.17 -1.47 -0.24"], "nearest_slab_atoms_ang": ["S -2.89 0.15 -2.59", "S -1.29 -2.60 -2.58", "S -1.29 2.92 -2.63", "S 1.90 -2.61 -2.63", "S 3.44 0.13 -2.59", "S 1.85 2.89 -2.59", "S 0.29 0.15 -2.61"]}, "heaped": {"shape": "three-dimensional", "raised_atoms": 1, "distances_between_neighbours_ang": [2.67, 2.69, 2.69, 2.7, 2.71, 2.71, 2.77], "each_atom's_nearest_in_the_slab_ang": ["S 2.60", "S 2.74, S 2.85, S 3.11", "S 2.54", "S 3.65", "S 2.56"], "heights_over_the_clean_slab's_highest_atom_but_H_ang": [2.4, 2.23, 2.43, 3.66, 2.42], "largest_move_of_a_slab_atom_but_H_ang": 0.03, "bader_charge_e": 0.54, "atoms'_Hirshfeld_moments_muB": [0.1, 0.1, 0.1, 0.1, 0.1], "moment_of_the_cell_muB": 1.0, "highest_filled_and_lowest_empty_level_on_the_mesh_from_the_vacuum_eV": [-4.21, -4.11], "binding_within_the_cluster_lifted_off_and_frozen_eV": 6.68, "binding_of_that_frozen_cluster_to_the_slab_eV": 2.38, "distance_to_its_periodic_image_ang": 8.3, "atoms_from_its_middle_ang": ["Ag -1.84 -0.76 -0.23", "Ag 0.23 -2.50 -0.40", "Ag -0.79 1.80 -0.20", "Ag 0.50 -0.23 1.03", "Ag 1.90 1.69 -0.21"], "nearest_slab_atoms_ang": ["S -1.22 2.43 -2.62", "S 1.96 2.43 -2.65", "S -2.81 -0.34 -2.61", "S -1.23 -3.07 -2.64", "S 1.93 -3.06 -2.61", "S 0.37 -0.31 -2.62"]}}, "lone_adatom": {"binding_against_the_free_atom_eV": {"r²SCAN+rVV10": 0.86, "PBEsol": 0.82, "rev-vdW-DF2": 0.71}, "in_r²SCAN+rVV10": {"each_atom's_nearest_in_the_slab_ang": ["S 2.70, S 2.70, S 2.70"], "heights_over_the_clean_slab's_highest_atom_but_H_ang": [2.01], "largest_move_of_a_slab_atom_but_H_ang": 0.02, "bader_charge_e": 0.29, "atoms'_Hirshfeld_moments_muB": [0.4], "moment_of_the_cell_muB": 1.0, "highest_filled_and_lowest_empty_level_on_the_mesh_from_the_vacuum_eV": [-4.38, -4.04]}}, "free_atom's_unpaired_electrons": {"r²SCAN+rVV10": 1.0, "PBEsol": 1.0, "rev-vdW-DF2": 1.0, "HSE06+D3(BJ)": 1.0}, "bulk_metal_cohesive_energy_eV": {"r²SCAN+rVV10": 3.17, "PBEsol": 3.09, "rev-vdW-DF2": 2.77}, "clean_slab_in_r²SCAN+rVV10": {"band_edges_from_the_vacuum_on_a_3x3_mesh_through_Gamma_eV": [-6.16, -4.39]}, "other_runs": "Those of the lone adatom, the clean slab and the other references are in this pair's record of two atoms, and each smaller cluster's in its own.", "notes_on_the_results": {"doubts": ["The program questioned the state or energy of the flat cluster in r²SCAN+rVV10 (unconfirmed_state) and the heaped cluster in r²SCAN+rVV10 (unconfirmed_state)."]}, "run_times": ["relaxations with a learned potential, and not DFT, 5 runs (53 atoms): 1 to 14 s each on one shared H100.", "search for a cluster's structures on the learned potential PET-MAD-S v1.6.0 (53 atoms): 392 s on 8 vCPUs (AMD EPYC).", "search for a cluster's structures on the learned potential PET-OMat-S v1.0.0 (53 atoms): 155 s on 8 vCPUs (AMD EPYC).", "r²SCAN+rVV10 points of a first look at a cluster, in the DFT code, 5 runs (53 atoms): 70 to 113 s each on 8 vCPUs (AMD EPYC, Intel Xeon).", "r²SCAN+rVV10 points of a first look at a cluster (first steps chosen on PET-MAD-S v1.6.0, corrected to them), in the DFT code, 5 runs (53 atoms): 75 to 186 s each on 8 vCPUs (AMD EPYC, Intel Xeon).", "r²SCAN+rVV10 points of a first look at a cluster (first steps chosen on PET-OMat-S v1.0.0, corrected to them), in the DFT code, 5 runs (53 atoms): 59 to 119 s each on 8 vCPUs (AMD EPYC, Intel Xeon).", "r²SCAN+rVV10 points that relax a cluster, in the DFT code, 2 runs (53 atoms): 54 to 120 s each on 8 vCPUs (AMD EPYC, Intel Xeon).", "r²SCAN+rVV10 points that relax a cluster (first steps chosen on PET-OMat-S v1.0.0, corrected to them), in the DFT code, 2 runs (53 atoms): 59 to 73 s each on 8 vCPUs (AMD EPYC).", "r²SCAN+rVV10 points that relax a cluster (first steps chosen on PET-MAD-S v1.6.0, corrected to them), in the DFT code, 2 runs (53 atoms): 74 to 97 s each on 8 vCPUs (AMD EPYC).", "r²SCAN+rVV10 points that relax a cluster, with the search for lower states, in the DFT code, 2 runs (53 atoms): 466 to 531 s each on 16 vCPUs (Intel Xeon).", "r²SCAN+rVV10 points that relax a cluster, with the search for lower states (first steps chosen on PET-OMat-S v1.0.0, corrected to them), in the DFT code, 2 runs (53 atoms): 531 to 642 s each on 16 vCPUs (Intel Xeon).", "PBEsol points that relax a cluster, with the search for lower states, in the DFT code (53 atoms): 216 s on 16 vCPUs (Intel Xeon).", "rev-vdW-DF2 points that relax a cluster, with the search for lower states, in the DFT code (53 atoms): 229 s on 16 vCPUs (Intel Xeon).", "r²SCAN+rVV10 single points of a cluster lifted off its slab, with the search for lower states, in the DFT code, 2 runs (5 atoms): 81 to 89 s each on 8 vCPUs (AMD EPYC).", "PBEsol points that relax a cluster, with the search for lower states (first steps chosen on PET-OMat-S v1.0.0, corrected to them), in the DFT code (53 atoms): 85 s on 16 vCPUs (AMD EPYC).", "rev-vdW-DF2 points that relax a cluster, with the search for lower states (first steps chosen on PET-OMat-S v1.0.0, corrected to them), in the DFT code (53 atoms): 208 s on 16 vCPUs (Intel Xeon)."]}